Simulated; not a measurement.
{"property": "segregation of a dopant, solute or vacancy to a planar fault", "host": "NiAl", "host_structure": "B2", "fault": "antiphase boundary on (1 1 0), with a shift of 1/2[1 -1 1]", "guest": "Ru on a site of Al", "series": ["Guests on sites of Al at the antiphase boundary on (1 1 0), with a shift of 1/2[1 -1 1] in B2 NiAl"], "definition": "A segregation energy is that of the cell with the guest at a site, less that with it at the reference, 11.2 Å from the fault's middle. A negative one means that the fault binds the guest. As the clean fault relaxed, its two sides moved 0.8 Å sideways from the ideal structure's.", "method": "r²SCAN, with plane waves and PAW, in a fixed periodic cell of 144 sites, in which the faults lie 24 Å apart and the guest 8.1 Å from its images. The learned potential PET-MAD, which knows no charge, relaxed 15 starts, with the guest or its neighbours pushed off each site. r²SCAN relaxed every atom, from each ideal site, keeping each start's symmetry. The plane waves faded out smoothly about a cutoff of 480 eV, with Gaussian smearing of 0.2 eV, and energies are taken to zero width. It was relaxed on 3×3×1 k-points, and its energy is on 9×8×2. The DFT code's search for lower electronic states ran on each final structure, on the coarser mesh, and included magnetic ones. PBEsol and RPBE repeated the main sites as single points on r²SCAN's structures, at 360 and 360 eV. The structures were scaled by 0.999 for PBEsol and 1.018 for RPBE, which brings the pure host to that functional's own volume. There is no spin–orbit coupling, and no vibration or temperature. Neighbours are listed out to 3.03 Å, or to 1.22 times the nearest one's distance if that is more.", "known_errors": "These segregation energies haven't been checked against measurements. Wider or longer cells, or denser k-meshes, moved the energies of ten substitutional solutes in nonmagnetic elemental metals by 0.005 eV (5%) on average, and at most by 0.02. Larger cells weren't tried in compounds. A search with three times the starts and no symmetry changed one of 13 cases drawn at random, none of them an interstitial, by over 0.01 eV. That was Ni in TiN, by 0.06, which can leave its site in several directions. A metal's expansion is an estimate, corrected by the finer mesh's stress and a guessed stiffness, and can differ by 0.05 Å from its relaxed structure's.", "doubts": ["Some of these results are doubtful; see the notes after them."], "segregation_energy_on_the_site_nearest_the_fault's_middle_eV": {"r2SCAN": -0.448, "PBEsol": -0.389, "RPBE": -0.371}, "agreement": "The methods agree on the sign. They span 0.077, or 19% of their mean size.", "sites": [{"height_ang": -1.08, "segregation_energy_eV": {"r2SCAN": -0.448, "PBEsol": -0.389, "RPBE": -0.371}, "r2SCAN": {"without_the_guest": {"neighbours_ang": "2 Ni at 2.449, 2 Ni at 2.477, 2 Ni at 2.484, 1 Ni at 2.497, 2 Al at 2.736, 2 Al at 2.827, 2 Al at 2.864", "bader_charge_e": 1.84}, "neighbours_ang": "1 Ni at 2.511, 2 Al at 2.535, 2 Ni at 2.548, 1 Ni at 2.566, 1 Ni at 2.572, 2 Ni at 2.631, 1 Al at 2.779, 1 Al at 2.786, 1 Al at 2.811, 1 Al at 2.936", "move_off_the_site_ang": 0.2, "bader_charge_e": -1.28, "segregation_on_the_coarser_mesh_eV": -0.394}}, {"height_ang": -3.05, "segregation_energy_eV": {"r2SCAN": -0.072, "PBEsol": -0.072, "RPBE": -0.06}, "r2SCAN": {"without_the_guest": {"neighbours_ang": "2 Ni at 2.468, 6 Ni at 2.481, 2 Al at 2.827, 3 Al at 2.863, 1 Al at 2.890", "bader_charge_e": 1.96}, "neighbours_ang": "2 Ni at 2.535, 2 Ni at 2.558, 4 Ni at 2.568, 1 Al at 2.714, 1 Al at 2.724, 1 Al at 2.772, 2 Al at 2.795, 1 Al at 2.886", "move_off_the_site_ang": 0.04, "bader_charge_e": -0.88, "segregation_on_the_coarser_mesh_eV": -0.031}}, {"height_ang": -5.09, "segregation_energy_eV": {"r2SCAN": -0.007}, "r2SCAN": {"without_the_guest": {"neighbours_ang": "4 Ni at 2.478, 4 Ni at 2.482, 3 Al at 2.859, 2 Al at 2.864, 1 Al at 2.890", "bader_charge_e": 1.93}, "neighbours_ang": "2 Ni at 2.553, 3 Ni at 2.559, 2 Ni at 2.563, 1 Ni at 2.567, 1 Al at 2.745, 1 Al at 2.752, 1 Al at 2.788, 1 Al at 2.793, 1 Al at 2.800, 1 Al at 2.863", "move_off_the_site_ang": 0.04, "bader_charge_e": -0.88, "segregation_on_the_coarser_mesh_eV": 0.03}}, {"height_ang": -9.14, "segregation_energy_eV": {"r2SCAN": 0.029}, "r2SCAN": {"without_the_guest": {"neighbours_ang": "8 Ni at 2.479, 5 Al at 2.864, 1 Al at 2.869", "bader_charge_e": 1.94}, "neighbours_ang": "4 Ni at 2.558, 4 Ni at 2.563, 1 Al at 2.768, 1 Al at 2.780, 2 Al at 2.791, 1 Al at 2.794, 1 Al at 2.800", "move_off_the_site_ang": 0.01, "bader_charge_e": -0.86, "segregation_on_the_coarser_mesh_eV": 0.058}}, {"height_ang": -11.16, "role": "the reference", "stands_at_eV": 0.0, "r2SCAN": {"without_the_guest": {"neighbours_ang": "8 Ni at 2.481, 6 Al at 2.864", "bader_charge_e": 1.94}, "neighbours_ang": "5 Ni at 2.561, 3 Ni at 2.564, 2 Al at 2.781, 2 Al at 2.785, 2 Al at 2.792", "move_off_the_site_ang": 0.0, "bader_charge_e": -0.87}}], "relaxation_volume_at_the_reference_from_the_cell's_pressure_r2SCAN_ang3": 1.5, "clean_fault_r2SCAN": {"energy_mJ_per_m2": 550, "expansion_along_the_normal_ang": 0.09, "volume_for_each_site_ang3": 11.79}, "perfect_crystal_r2SCAN": {"space_group": "Pm-3m (221)", "unstrained_cell_to_which_the_indices_refer": {"a_ang": 2.864, "b_ang": 2.864, "c_ang": 2.864, "alpha": 90.0, "beta": 90.0, "gamma": 90.0}, "bulk_modulus_at_fixed_shape_and_sites_GPa": 176}, "structures_r2SCAN": {"about": "The atoms are those nearest the guest, in Å from it, with z along the fault's normal.", "cell_ang": [[0.0, 8.1, 0.0], [-8.592, 0.0, 0.0], [-1.432, -2.842, 24.389]], "at_a_height_of_-1.08_ang": ["Ru 0.000 0.000 0.000", "Ni -0.001 1.482 2.028", "Al -1.406 -0.648 2.008", "Al 1.403 -0.651 2.009", "Ni -1.533 -2.031 -0.120", "Ni 1.530 -2.034 -0.115", "Ni 1.399 2.149 -0.099", "Ni -1.409 2.150 -0.101", "Ni -1.425 0.081 -2.209", "Ni 1.422 0.082 -2.214", "Al 2.772 0.090 -0.177", "Al -2.779 0.091 -0.178", "Al -0.001 -1.909 -2.063", "Al -0.002 2.062 -2.090", "Ni -0.003 -2.652 1.958", "Ni 2.829 1.379 1.980", "Ni -2.834 1.380 1.979", "Al -0.003 -3.945 -0.180", "Al 2.864 -1.949 -2.146", "Al -2.870 -1.949 -2.147", "Ni -0.002 -0.663 4.045", "Al 2.858 2.099 -2.134", "Al -2.864 2.100 -2.134", "Al -0.002 0.094 -4.201", "Al -1.443 3.441 2.037", "Al 1.439 3.443 2.036", "Ni 2.897 -2.677 2.004", "Ni -2.899 -2.677 2.005", "Al 1.429 1.378 4.011", "Al -1.433 1.378 4.011"], "at_the_reference": ["Ru 0.000 0.000 0.000", "Ni 1.485 2.082 0.001", "Ni -1.485 -2.085 -0.001", "Ni -1.486 2.085 -0.003", "Ni 1.485 -0.005 2.088", "Ni 1.487 -2.086 0.003", "Ni -1.483 0.002 -2.090", "Ni -1.483 -0.005 2.093", "Ni 1.482 0.001 -2.094", "Al 0.000 1.965 1.966", "Al 0.000 -1.967 -1.969", "Al 0.000 -1.971 1.968", "Al 0.000 1.969 -1.971", "Al -2.791 0.000 0.000", "Al 2.792 -0.002 -0.002", "Al 0.000 4.049 0.000", "Al -2.871 2.027 2.031", "Al 2.873 2.027 2.033", "Al 0.000 0.002 -4.062", "Al 2.872 -2.029 -2.035", "Al -2.871 -2.033 2.033", "Al 0.000 0.002 4.064", "Al 2.872 2.031 -2.037", "Al -2.872 -2.029 -2.037", "Al 2.873 -2.034 2.033", "Al -2.873 2.031 -2.037"]}, "notes_on_the_results": {"doubts": ["The two farthest sites differ by 0.029 eV, or 6% of the largest energy near the fault, so the reference is that uncertain."]}, "run_times": ["r²SCAN relaxation of the perfect crystal, in the DFT code (2 atoms): 16 s on 8 vCPUs (AMD EPYC).", "a search of a boundary's structures on the learned potential PET-MAD (24 atoms): 40 s on 16 vCPUs (AMD EPYC).", "r²SCAN relaxation of a fault, with single points of it and of the perfect crystal, in the DFT code (24 atoms): 543 s on 16 vCPUs (AMD EPYC).", "a search of a guest's sites and forms on the learned potential PET-MAD (144 atoms): 55 s on 16 vCPUs (AMD EPYC).", "r²SCAN runs of the wide cell without a guest, in the DFT code, 2 runs (144 atoms): 352 to 497 s each on 16 vCPUs (AMD EPYC).", "r²SCAN relaxation and single point of a guest at one site, in the DFT code, 5 runs (144 atoms): 547 to 1,032 s each on 32 vCPUs (AMD EPYC, Intel Xeon).", "PBEsol search for the perfect crystal's volume, in the DFT code (2 atoms): 5 s on 8 vCPUs (AMD EPYC).", "PBEsol single points on r²SCAN's structures, in the DFT code, 3 runs (144 atoms): 425 to 1,095 s each on 16 vCPUs (AMD EPYC, Intel Xeon).", "RPBE search for the perfect crystal's volume, in the DFT code (2 atoms): 7 s on 8 vCPUs (AMD EPYC).", "RPBE single points on r²SCAN's structures, in the DFT code, 3 runs (144 atoms): 584 to 1,116 s each on 16 vCPUs (AMD EPYC, Intel Xeon)."]}